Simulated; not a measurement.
{"formula": "FrVS3", "space_group": "P-1", "property": "orbital make-up of the electronic states", "method": {"name": "r²SCAN+rVV10, with Löwdin's projections of the states", "program": "our DFT code", "known_error": "In our tests on 61 crystals, our DFT code and VASP agreed within 0.05 eV on a centre and 1 point on a share nine times in ten, but another choice of orbitals often changes a share by 10 to 60% of itself, and typically moves a centre by 0.1 eV, or by 0.3 for an early metal's d and 0.7 for a metal's p."}, "notes": ["Our DFT code projects the states on free atoms' orbitals, made orthogonal by Löwdin's method, and our own script averages over energy, so counts and shares are approximate.", "A shell's centre is the mean energy of the middle 80% of its filled states, over all its element's atoms, and its marks are the means around their 10% and 90% points. Its count includes its share of the bonds, so a formally empty shell has one too.", "Energies are from the valence-band top, and states are counted down to −17 eV. A shell may have gaps between its marks, so its centre is a mean and needn't be a level. Weight in a distant band can pull a mark far out, and the centre too.", "The shares of the highest filled and the lowest empty state are means over any states that are degenerate with them. Those within 0.3 eV can differ, since a flatter band nearby can outweigh that state.", "The rest of the states lies in shells that aren't named, such as most elements' outer s, or in no orbital, as between the atoms. Most metals' empty p shells aren't projected on, so their neighbours' counts and shares take in part of that weight.", "The values leave out spin–orbit coupling.", "The remaining notes are on the crystal's structure and ground state.", "Nearly all the compounds of Fr from which the hull is built are copies of like elements' compounds, so a missing competing phase is likelier than usual.", "Without a U, the gap in r²SCAN+rVV10 of a compound with moments on an open d shell can be several times too narrow.", "r²SCAN+rVV10 can choose the wrong magnetic order, or give one to a crystal that really has none."], "caution": "The crystal's structure or ground state is in some doubt; see the notes after the results.", "structure": {"cell": {"a": 5.961, "b": 7.119, "c": 8.059, "alpha": 118.53, "beta": 91.78, "gamma": 107.98}, "sites": [["Fr", "2i", 0.291, 0.2971, 0.1372], ["V", "2i", 0.2236, 0.9368, 0.5042], ["S", "2i", 0.1614, 0.6482, 0.5794], ["S", "2i", 0.1614, 0.2589, 0.6849], ["S", "2i", 0.4058, 0.9126, 0.265]], "relaxed_in": "r²SCAN+rVV10", "starting_structure": "a guess, made by putting other elements into another crystal's structure, with its cell estimated from like compounds, by learned potentials and a fit to DFT's volumes"}, "values": {"filled_shells": {"V 3d": {"electrons_per_atom": 3.7, "centre_eV": -2.79, "lower_mark_eV": -6.3, "upper_mark_eV": -0.5}, "S 3p": {"electrons_per_atom": 4.6, "centre_eV": -3.11, "lower_mark_eV": -5.4, "upper_mark_eV": -1.3}}, "shares_within_0.3_eV_of_the_valence_band_top_percent": {"V 3d": 62, "S 3p": 35, "the rest": 4}, "shares_within_0.3_eV_of_the_conduction_band_bottom_percent": {"V 3d": 74, "S 3p": 22, "the rest": 4}, "shares_of_the_highest_filled_state_percent": {"V 3d": 61, "S 3p": 36, "the rest": 3}, "shares_of_the_lowest_empty_state_percent": {"V 3d": 82, "S 3p": 14, "the rest": 4}}, "ground_state": {"method": "r²SCAN+rVV10", "program": "our DFT code", "energy_above_hull_meV_per_atom": 13, "magnetic_order": "antiferromagnetic"}, "notes_on_the_results": {"notes": ["The remaining notes are on the crystal's structure and ground state.", "The crystal's relaxation moved far from the starting structure."]}, "run_times": {"this_property": ["Our DFT code, r²SCAN+rVV10 single point with density of states (20 atoms, 60 k-points, 350-point k-mesh for the density of states, spin-polarised): 6.7 min on 16 vCPUs (Intel Xeon)."]}}